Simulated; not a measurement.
{"material": "Pnma NiGe(011) on P3₁21 BeF₂(10-10)", "family": "metals on semiconductors and insulators", "design": {"substrate": "BeF2", "film": "NiGe", "fit": 1}, "method": "One abrupt interface between two stoichiometric slabs in vacuum, at 0 K, with the film strained to the substrate. Indices are on the axes of each space group's standard setting. Each crystal was relaxed beforehand in r²SCAN+rVV10 in VASP. The learned potential PET-MAD ranked its faces and endings, and with D3 chose the arrangement, and but for magnetic metals and some other magnets set the film's thinning and inner displacements and each slab's far face, which DFT holds as they are. r²SCAN+rVV10 in our DFT code (PAW, 480 eV, dipole correction) relaxed up to 6 Å on each side of the interface, and the same atoms of each slab alone, for up to three pairs of endings. The values are those of the pair with the highest work of separation less the cost of its two cuts, which is the potential's less what the bare slabs gain in DFT. Band edges are those of the unstrained bulk crystals in HSE06, plus any spin–orbit shift from r²SCAN in VASP, lined up by the atoms' potentials in each slab's middle, and followed to the interface along any field there.", "check_against_measurements": {"summary": "The barriers were compared with published measurements on 249 pairs, whatever face was measured and with a pair's two barriers related by its measured gap, and were 0.45 eV off for electrons and 0.53 for holes (root mean square), with the largest misses on wide gaps. Their differences between two substrates under one metal beat predicting none, though for electrons only narrowly without the gaps of over 5 eV, but those between two metals on one substrate didn't: they were 0.44 eV off against 0.38, though 70% of those measured at 0.2 eV or more had the right sign. The works were compared with those of 62 pairs, mostly from liquid drops on ceramics or glass and then raised by 28% (the median by which the solid metals' calculated surface energies exceed their liquids' measured surface tensions), and were 0.76 J/m² too high on average, most of all on nitrides, SiC and diamond, and their differences were worse than predicting none (1.04 against 0.54 J/m²). The dipole is unchecked. Where two metals' barriers were calculated to differ by 0.65 eV or more, the measured difference was typically a third of that, so a ranking of metals is the calculation's, and may not hold in real contacts. The 25 electron barriers that were calculated at 0.6 eV or less, with 1.5 eV or more for holes, were 0.5 eV too low on average. About a fifth of the library was added after this comparison: most of its magnets, ordered alloys and semimetals, every crystal of over 24 atoms, and those with Pr, Nd or a noble gas. Eleven electron barriers with those metals, seven of them Cr's, were then 0.77 eV off, or 0.43 without Cr on BN, which was 2.2 eV too low. Three more were stopped unfinished.", "properties": {"electron barrier": {"bar": "missed, with an error in a change of substrate of 0.63 eV, against a bar of 0.40 and 1.31 for predicting no change", "least_change_taken_as_resolved": "0.65 eV"}, "hole barrier": {"bar": "missed, with an error in a change of substrate of 0.80 eV, against a bar of 0.40 and 1.71 for predicting no change", "least_change_taken_as_resolved": "0.8 eV"}}, "failed": {"a barrier's change between two metals on one substrate": "an error of 0.44 eV, against a bar of 0.40 and 0.38 for predicting no change", "work of separation": "an error in a change of 1.04 J/m², against a bar of 0.45 and 0.54 for predicting no change"}}, "known_limit": "Against measurements of liquid metals on crystals with a gap, this method's works of separation did worse than predicting no change. They are those of ideal, clean faces, and can be many times the measured ones, above all on diamond, SiC and nitrides.", "warnings": ["Nothing tests how far the two crystals would react in time, or whether this interface could be grown. Other faces, endings or oxygen contents can give very different values."], "substrate": {"formula": "BeF2", "space_group": "P3_121", "lattice_lengths_A": [4.613, 4.613, 5.093], "face": "(10-10)", "cells_in_the_ending": 1, "outer_planes_before_relaxing": "F, BeF at 0.6 Å, BeF at 1.1 Å, F at 1.7 Å", "on_the_relaxed_bare_face": "each element's outermost atom lies at a depth of 0.0 Å for F and 0.7 Å for Be", "hse06_gap_eV": 11.07, "r2scan_rvv10_gap_without_spin_orbit_coupling_eV": 9.47, "spin_orbit_coupling_included": false, "bare_ionisation_energy_eV": 12.49, "bare_electron_affinity_eV": 1.43}, "film": {"formula": "NiGe", "space_group": "Pnma", "lattice_lengths_A": [5.315, 3.426, 5.777], "face": "(011)", "cells_in_the_ending": 1, "outer_planes_before_relaxing": "Ge₂, Ni₂ at 0.8 Å, Ni₂ at 1.2 Å, Ge₂ at 2.0 Å", "on_the_relaxed_bare_face": "each element's outermost atom lies at a depth of 0.0 Å for Ge and 0.9 Å for Ni", "note": "The lattice lengths are the unstrained crystal's, and the bare levels the strained film's.", "bare_work_function_eV": 4.83}, "fit": "2 cells of NiGe(011) on 3 of BeF₂(10-10), with [100] along [0001], in 70.5 Å² and 199 atoms; the film is strained by +3.0% and −4.2% in the plane and +1.7% along its normal", "values": {"electron_barrier_eV": 3.23, "hole_barrier_eV": 7.83, "work_of_separation_J_per_m2": 0.37, "shortest_distance_across_A": 2.11, "interface_dipole_eV": 0.16}, "standard_errors": {}, "definitions": {"electron_barrier_eV": "The substrate's conduction edge less the Fermi level.", "hole_barrier_eV": "The Fermi level less the substrate's valence edge.", "work_of_separation_J_per_m2": "The energy to part the interface into two relaxed slabs, with the film still strained.", "shortest_distance_across_A": "The shortest distance between an atom of the substrate and one of the film.", "interface_dipole_eV": "How far joining raises the film's levels against the substrate's, from where a common vacuum level puts them."}, "search": ["the learned potential PET-MAD, with D3's dispersion, relaxed 32 placings of 2 pairs of endings, and has a work of separation of 0.64 J/m² for this one", "BeF₂ ends, before relaxing and in one cell of its face, in F, BeF at 0.6 Å, BeF at 1.1 Å, F at 1.7 Å", "NiGe ends, before relaxing and in one cell of its face, in Ge₂, Ni₂ at 0.8 Å, Ni₂ at 1.2 Å, Ge₂ at 2.0 Å"], "other_endings": ["in the same DFT with BeF₂ ending in F, Be at 0.5 Å, F at 1.0 Å, F at 1.6 Å, which ranks 0.10 J/m² behind: electron barrier 3.52 eV, hole barrier 7.54 eV, dipole −0.30 eV and work of separation 0.26 J/m², with a bare ionisation energy of 12.67 eV for BeF₂ and Ge–F nearest across (its joined cell's furthest atom, of Be, moved 0.55 Å)"], "bonding": "shortest distance across 2.11 Å (Ge–F, the film's atom first); contacts within 1.17 times their covalent radii and 0.7 Å of both atoms' shortest: Ge–Be 1.4 per nm² at 2.40 Å", "structure": {"cell_A": [[0.0, 5.093, 0.0], [-13.838, 0.0, 0.0], [0.0, 0.0, 46.08]], "symbols": "F Be F F F Be Be F F F Be F F F Be Be F F F Be F F F Be Be F F F Be F F F Be Be F F F Be F F F Be Be F F F Be F F F Be Be F F F Be F F F Be Be F F F Be F F F Be Be F F F Be F F F Be Be F F F Be F F F Be Be F F F Be F F F Be Be F F F Be F F F Be Be F F F Be F F F Be Be F F F Be F F F Be Be F F F Be F F F Be Be F F Ge Ge Ni Ni Ni Ni Ge Ge Ge Ge Ni Ni Ni Ni Ge Ge Ge Ge Ni Ni Ni Ni Ge Ge Ge Ge Ni Ni Ni Ni Ge Ge Ge Ge Ni Ni Ni Ni Ge Ge Ge Ge Ni Ni Ni Ni Ge Ge Ge Ge Ni Ni Ni Ni Ge Ge Ge Ge Ni Ni Ni Ni Ge Ge", "substrate_atoms": 135, "positions_from_the_learned_potential_A": [[-5.28, 0.49, 6.98], [-9.32, 1.45, 7.83], [-5.3, 2.8, 8.16], [-8.14, 1.13, 8.75], [-7.26, 3.92, 9.3], [-5.83, 3.4, 9.48], [-8.12, 5.08, 9.8], [-4.95, 4.56, 10.0], [-5.8, 2.25, 10.54], [-7.6, 0.56, 11.13], [-6.71, 1.71, 11.66], [-7.62, 2.87, 12.15], [-5.84, 1.17, 12.82], [-4.99, 3.93, 13.3], [-8.17, 3.4, 13.5], [-5.86, 0.0, 13.84], [-7.3, 4.56, 14.03], [-8.14, 2.23, 14.52], [-5.31, 0.53, 15.18], [-9.03, 1.7, 15.66], [-5.31, 2.86, 16.15], [-8.14, 1.17, 16.81], [-7.3, 3.93, 17.3], [-5.86, 3.4, 17.49], [-8.17, 0.0, 17.83], [-4.99, 4.56, 18.03], [-5.84, 2.23, 18.51], [-7.62, 0.53, 19.17], [-6.72, 1.7, 19.66], [-7.62, 2.86, 20.15], [-5.84, 1.17, 20.81], [-5.01, 3.91, 21.29], [-8.2, 3.44, 21.43], [-5.89, 5.08, 21.77], [-7.33, 4.59, 22.02], [-8.22, 2.31, 22.5], [-5.34, 0.5, 23.16], [-9.13, 1.77, 23.59], [-5.44, 2.89, 24.05], [-8.05, 1.24, 24.67], [-7.13, 4.05, 25.53], [-5.82, 3.18, 25.52], [-8.16, 0.0, 25.44], [-4.72, 4.22, 26.03], [-5.92, 1.91, 26.29], [-0.66, 0.49, 6.98], [-4.71, 1.45, 7.83], [-0.69, 2.8, 8.16], [-3.53, 1.13, 8.75], [-2.64, 3.92, 9.3], [-1.21, 3.4, 9.48], [-3.51, 5.08, 9.8], [-0.34, 4.56, 10.0], [-1.19, 2.25, 10.54], [-2.98, 0.56, 11.13], [-2.1, 1.71, 11.66], [-3.01, 2.87, 12.15], [-1.22, 1.17, 12.82], [-0.38, 3.93, 13.3], [-3.56, 3.4, 13.5], [-1.25, 0.0, 13.84], [-2.69, 4.56, 14.03], [-3.53, 2.23, 14.52], [-0.7, 0.53, 15.18], [-4.42, 1.7, 15.66], [-0.7, 2.86, 16.15], [-3.53, 1.17, 16.81], [-2.69, 3.93, 17.3], [-1.25, 3.4, 17.49], [-3.56, 0.0, 17.83], [-0.38, 4.56, 18.03], [-1.22, 2.23, 18.51], [-3.01, 0.53, 19.17], [-2.11, 1.7, 19.66], [-3.01, 2.86, 20.15], [-1.22, 1.17, 20.81], [-0.38, 3.87, 21.35], [-3.55, 3.42, 21.45], [-1.23, 5.08, 21.8], [-2.69, 4.57, 22.03], [-3.55, 2.26, 22.52], [-0.67, 0.49, 23.17], [-4.53, 1.74, 23.55], [-0.48, 2.69, 24.36], [-3.69, 1.22, 24.81], [-2.47, 4.1, 24.92], [-1.24, 3.31, 25.51], [-3.64, 4.91, 25.27], [-0.35, 4.38, 26.21], [-1.81, 2.25, 26.46], [-9.89, 0.49, 6.98], [-0.09, 1.45, 7.83], [-9.91, 2.8, 8.16], [-12.76, 1.13, 8.75], [-11.87, 3.92, 9.3], [-10.44, 3.4, 9.48], [-12.74, 5.08, 9.8], [-9.56, 4.56, 10.0], [-10.41, 2.25, 10.54], [-12.21, 0.56, 11.13], [-11.32, 1.71, 11.66], [-12.23, 2.87, 12.15], [-10.45, 1.17, 12.82], [-9.61, 3.93, 13.3], [-12.78, 3.4, 13.5], [-10.48, 0.0, 13.84], [-11.91, 4.56, 14.03], [-12.76, 2.23, 14.52], [-9.93, 0.53, 15.18], [-13.64, 1.7, 15.66], [-9.93, 2.86, 16.15], [-12.76, 1.17, 16.81], [-11.91, 3.93, 17.3], [-10.48, 3.4, 17.49], [-12.78, 0.0, 17.83], [-9.61, 4.56, 18.03], [-10.45, 2.23, 18.51], [-12.23, 0.53, 19.17], [-11.34, 1.7, 19.66], [-12.23, 2.86, 20.15], [-10.45, 1.17, 20.81], [-9.64, 3.95, 21.27], [-12.77, 3.35, 21.5], [-10.51, 0.01, 21.8], [-11.92, 4.53, 22.06], [-12.68, 2.17, 22.57], [-9.95, 0.55, 23.18], [-13.51, 1.53, 23.7], [-10.01, 2.89, 24.23], [-12.65, 0.85, 24.85], [-11.77, 3.81, 25.95], [-10.31, 3.39, 25.68], [-12.78, 5.0, 26.06], [-9.5, 4.72, 25.93], [-9.69, 2.31, 26.58], [-10.81, 4.48, 39.1], [-0.43, 3.75, 39.1], [-1.87, 0.29, 38.26], [-12.25, 2.85, 38.26], [-12.82, 0.24, 38.09], [-2.44, 2.9, 38.09], [-10.81, 1.28, 37.29], [-0.44, 1.86, 37.29], [-2.22, 4.34, 36.21], [-12.6, 3.89, 36.21], [-0.27, 0.35, 35.39], [-3.73, 2.79, 35.39], [-11.08, 0.27, 35.09], [-0.7, 2.87, 35.09], [-2.2, 1.31, 34.24], [-12.59, 1.83, 34.24], [-0.48, 4.36, 33.25], [-10.85, 3.85, 33.25], [-12.36, 0.31, 32.4], [-1.98, 2.81, 32.35], [-2.43, 0.24, 32.11], [-12.79, 2.89, 32.09], [-0.46, 1.31, 31.31], [-10.85, 1.79, 31.34], [-12.67, 4.43, 30.19], [-2.26, 3.87, 30.18], [-3.74, 0.35, 29.27], [-0.21, 2.74, 29.43], [-0.79, 0.28, 29.24], [-11.29, 2.81, 29.32], [-12.62, 1.17, 28.22], [-2.19, 1.91, 28.44], [-3.89, 4.48, 39.1], [-7.35, 3.75, 39.1], [-8.79, 0.29, 38.26], [-5.33, 2.85, 38.26], [-5.9, 0.24, 38.09], [-9.36, 2.9, 38.09], [-3.89, 1.28, 37.29], [-7.36, 1.86, 37.29], [-9.14, 4.34, 36.21], [-5.68, 3.89, 36.21], [-7.19, 0.35, 35.39], [-10.65, 2.79, 35.39], [-4.16, 0.27, 35.09], [-7.62, 2.87, 35.09], [-9.12, 1.31, 34.24], [-5.67, 1.83, 34.24], [-7.38, 4.37, 33.25], [-3.94, 3.84, 33.24], [-5.43, 0.32, 32.37], [-8.88, 2.81, 32.37], [-9.33, 0.25, 32.12], [-5.87, 2.89, 32.1], [-7.37, 1.31, 31.29], [-3.93, 1.78, 31.26], [-5.71, 4.37, 30.18], [-9.21, 3.87, 30.21], [-10.69, 0.34, 29.45], [-7.25, 2.81, 29.42], [-7.72, 0.3, 29.18], [-4.22, 2.86, 29.21], [-5.75, 1.31, 28.41], [-9.27, 1.89, 28.51]], "relaxed_positions_A": [[-5.28, 0.49, 6.98], [-9.32, 1.45, 7.83], [-5.3, 2.8, 8.16], [-8.14, 1.13, 8.75], [-7.26, 3.92, 9.3], [-5.83, 3.4, 9.48], [-8.12, 5.08, 9.8], [-4.95, 4.56, 10.0], [-5.8, 2.25, 10.54], [-7.6, 0.56, 11.13], [-6.71, 1.71, 11.66], [-7.62, 2.87, 12.15], [-5.84, 1.17, 12.82], [-4.99, 3.93, 13.3], [-8.17, 3.4, 13.5], [-5.86, 0.0, 13.84], [-7.3, 4.56, 14.03], [-8.14, 2.23, 14.52], [-5.31, 0.53, 15.18], [-9.03, 1.7, 15.66], [-5.31, 2.86, 16.15], [-8.14, 1.17, 16.81], [-7.3, 3.93, 17.3], [-5.86, 3.4, 17.49], [-8.17, 0.0, 17.83], [-4.99, 4.56, 18.03], [-5.84, 2.23, 18.51], [-7.62, 0.53, 19.17], [-6.72, 1.7, 19.66], [-7.62, 2.86, 20.15], [-5.84, 1.17, 20.81], [-4.98, 3.94, 21.3], [-8.19, 3.43, 21.46], [-5.87, 5.09, 21.82], [-7.3, 4.58, 22.0], [-8.22, 2.29, 22.5], [-5.35, 0.56, 23.16], [-9.11, 1.8, 23.65], [-5.36, 2.97, 24.02], [-8.08, 1.29, 24.71], [-7.12, 4.12, 25.43], [-5.83, 3.24, 25.5], [-8.12, 0.11, 25.62], [-4.74, 4.26, 26.06], [-5.97, 1.94, 26.17], [-0.66, 0.49, 6.98], [-4.71, 1.45, 7.83], [-0.69, 2.8, 8.16], [-3.53, 1.13, 8.75], [-2.64, 3.92, 9.3], [-1.21, 3.4, 9.48], [-3.51, 5.08, 9.8], [-0.34, 4.56, 10.0], [-1.19, 2.25, 10.54], [-2.98, 0.56, 11.13], [-2.1, 1.71, 11.66], [-3.01, 2.87, 12.15], [-1.22, 1.17, 12.82], [-0.38, 3.93, 13.3], [-3.56, 3.4, 13.5], [-1.25, 0.0, 13.84], [-2.69, 4.56, 14.03], [-3.53, 2.23, 14.52], [-0.7, 0.53, 15.18], [-4.42, 1.7, 15.66], [-0.7, 2.86, 16.15], [-3.53, 1.17, 16.81], [-2.69, 3.93, 17.3], [-1.25, 3.4, 17.49], [-3.56, 0.0, 17.83], [-0.38, 4.56, 18.03], [-1.22, 2.23, 18.51], [-3.01, 0.53, 19.17], [-2.11, 1.7, 19.66], [-3.01, 2.86, 20.15], [-1.22, 1.17, 20.81], [-0.36, 3.89, 21.33], [-3.54, 3.41, 21.48], [-1.21, 5.09, 21.83], [-2.67, 4.57, 22.02], [-3.53, 2.23, 22.5], [-0.65, 0.51, 23.17], [-4.5, 1.77, 23.6], [-0.51, 2.78, 24.22], [-3.69, 1.22, 24.83], [-2.5, 4.11, 24.97], [-1.21, 3.32, 25.49], [-3.6, 4.96, 25.43], [-0.34, 4.41, 26.13], [-1.66, 2.19, 26.37], [-9.89, 0.49, 6.98], [-0.09, 1.45, 7.83], [-9.91, 2.8, 8.16], [-12.76, 1.13, 8.75], [-11.87, 3.92, 9.3], [-10.44, 3.4, 9.48], [-12.74, 5.08, 9.8], [-9.56, 4.56, 10.0], [-10.41, 2.25, 10.54], [-12.21, 0.56, 11.13], [-11.32, 1.71, 11.66], [-12.23, 2.87, 12.15], [-10.45, 1.17, 12.82], [-9.61, 3.93, 13.3], [-12.78, 3.4, 13.5], [-10.48, 0.0, 13.84], [-11.91, 4.56, 14.03], [-12.76, 2.23, 14.52], [-9.93, 0.53, 15.18], [-13.64, 1.7, 15.66], [-9.93, 2.86, 16.15], [-12.76, 1.17, 16.81], [-11.91, 3.93, 17.3], [-10.48, 3.4, 17.49], [-12.78, 0.0, 17.83], [-9.61, 4.56, 18.03], [-10.45, 2.23, 18.51], [-12.23, 0.53, 19.17], [-11.34, 1.7, 19.66], [-12.23, 2.86, 20.15], [-10.45, 1.17, 20.81], [-9.62, 3.97, 21.28], [-12.76, 3.34, 21.53], [-10.49, 0.02, 21.84], [-11.9, 4.54, 22.05], [-12.67, 2.16, 22.54], [-9.96, 0.59, 23.18], [-13.52, 1.58, 23.73], [-9.99, 2.95, 24.2], [-12.68, 0.95, 24.87], [-11.77, 3.88, 25.82], [-10.31, 3.43, 25.68], [-12.77, 5.06, 26.11], [-9.49, 4.75, 25.96], [-9.78, 2.32, 26.56], [-10.8, 4.42, 39.16], [-0.42, 3.69, 39.16], [-1.86, 0.23, 38.31], [-12.24, 2.79, 38.32], [-12.81, 0.19, 38.14], [-2.44, 2.84, 38.15], [-10.8, 1.23, 37.34], [-0.43, 1.8, 37.35], [-2.21, 4.29, 36.26], [-12.59, 3.83, 36.26], [-0.26, 0.29, 35.44], [-3.72, 2.73, 35.44], [-11.07, 0.21, 35.14], [-0.69, 2.81, 35.14], [-2.2, 1.25, 34.29], [-12.58, 1.77, 34.29], [-0.48, 4.33, 33.3], [-10.83, 3.77, 33.3], [-12.33, 0.25, 32.45], [-1.96, 2.76, 32.39], [-2.45, 0.2, 32.16], [-12.82, 2.83, 32.16], [-0.46, 1.25, 31.33], [-10.86, 1.76, 31.37], [-12.66, 4.37, 30.24], [-2.26, 3.79, 30.22], [-3.71, 0.28, 29.28], [-0.2, 2.68, 29.42], [-0.8, 0.22, 29.27], [-11.28, 2.74, 29.32], [-12.61, 1.11, 28.22], [-2.18, 1.85, 28.46], [-3.88, 4.42, 39.16], [-7.34, 3.69, 39.16], [-8.78, 0.23, 38.31], [-5.32, 2.79, 38.32], [-5.89, 0.19, 38.14], [-9.35, 2.84, 38.15], [-3.88, 1.23, 37.34], [-7.35, 1.8, 37.35], [-9.13, 4.29, 36.26], [-5.67, 3.83, 36.26], [-7.18, 0.29, 35.44], [-10.64, 2.73, 35.44], [-4.15, 0.21, 35.14], [-7.61, 2.81, 35.14], [-9.11, 1.25, 34.29], [-5.66, 1.77, 34.29], [-7.39, 4.35, 33.29], [-3.93, 3.77, 33.29], [-5.4, 0.25, 32.41], [-8.84, 2.76, 32.39], [-9.36, 0.2, 32.16], [-5.91, 2.82, 32.17], [-7.37, 1.25, 31.28], [-3.94, 1.74, 31.27], [-5.69, 4.29, 30.22], [-9.18, 3.81, 30.23], [-10.68, 0.28, 29.47], [-7.22, 2.75, 29.37], [-7.71, 0.24, 29.16], [-4.23, 2.77, 29.18], [-5.74, 1.17, 28.44], [-9.26, 1.82, 28.54]], "largest_force_eV_per_A": 0.051}, "run_times": ["structure search with the learned potential PET-MAD and D3 (199 atoms): 560 s on 16 vCPUs (AMD EPYC).", "r²SCAN+rVV10 potentials and edges of a bulk crystal in our DFT code (9 atoms): 5 s on 16 vCPUs (AMD EPYC).", "HSE06 band edges of a bulk crystal in our DFT code (9 atoms): 9 s on 16 vCPUs (AMD EPYC).", "r²SCAN+rVV10 relaxation of a slab in our DFT code, 5 runs (64 to 199 atoms): 176 to 1,415 s each on 16 vCPUs (Intel Xeon).", "r²SCAN+rVV10 single point of a slab in our DFT code, 5 runs (64 to 199 atoms): 71 to 290 s each on 16 vCPUs (Intel Xeon)."]}